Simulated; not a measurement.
{"material": "amorphous Si₃₆Al₃₄Sc₂₃Mg₇ oxynitride with 13% N", "family": "silicate, aluminate and oxynitride glasses", "design": {"Al": 34, "Mg": 7, "Sr": 0, "La": 0, "Y": 0, "Sc": 23, "Ta": 0, "Ti": 0, "nitrogen": 13}, "nominal_atomic_percent": {"Si": 14.15, "Al": 13.36, "Sc": 9.04, "Mg": 2.75, "O": 52.81, "N": 7.89}, "method": "One small cell of this glass, which a learned potential quenched from the melt. r²SCAN in the DFT code relaxed the atoms without spin, in a cell whose volume the potential had set, and HSE06 was run on the result. A gap lies between a cell's highest filled and lowest empty levels at Γ, so tail and defect states count. The formation energy is from the elements' crystals and O₂ and N₂ molecules, with no correction. The quench is many orders of magnitude faster than any real melt's, and the glass has no hydrogen or pores, so a deposited film may be denser or lighter. This composition may crystallise, unmix or lose nitrogen when it is really melted.", "check_against_measurements": "None of these values has been checked against measurements.", "atoms_in_the_cell": {"Al": 11, "Mg": 2, "N": 6, "O": 42, "Sc": 7, "Si": 11}, "shows_crystalline_order": false, "formation_energy_ev_per_atom": -2.876, "r2scan_gap_ev": 3.059, "hse06_gap_ev": 4.246, "relaxation": {"converged": true, "steps": 9, "energy_change_ev": -0.146, "largest_force_left_ev_per_angstrom": 0.045}, "structure_from_the_learned_potential": {"cubic_cell_side_angstrom": 9.898, "positions_angstrom": {"Al": [[8.049, 4.089, 5.8], [2.718, 4.581, 7.443], [3.799, 8.112, 3.035], [1.131, 7.415, 7.34], [4.137, 0.608, 2.621], [7.113, 3.495, 8.672], [3.778, 5.2, 2.473], [1.917, 0.613, 4.63], [8.312, 7.163, 2.044], [9.253, 2.066, 0.714], [5.85, 8.398, 0.524]], "Mg": [[6.978, 4.177, 1.644], [3.92, 6.982, 5.99]], "N": [[5.111, 1.128, 4.155], [2.805, 6.754, 2.367], [0.487, 3.124, 1.617], [4.951, 9.052, 1.92], [6.453, 3.358, 5.25], [1.85, 2.352, 3.914]], "O": [[7.698, 8.147, 3.352], [5.396, 9.557, 9.108], [0.935, 4.888, 3.508], [2.789, 9.57, 3.375], [8.137, 3.306, 0.185], [7.567, 7.888, 0.592], [2.998, 3.873, 1.637], [0.343, 9.768, 4.69], [0.074, 7.859, 2.073], [8.489, 5.373, 2.169], [2.85, 7.898, 7.273], [6.442, 5.031, 9.079], [8.397, 3.768, 7.523], [0.769, 1.456, 6.757], [8.811, 0.501, 1.344], [5.82, 2.239, 8.71], [4.82, 7.164, 9.528], [8.857, 6.574, 8.0], [4.115, 2.756, 6.194], [0.216, 7.173, 5.855], [3.099, 0.38, 5.89], [1.827, 4.276, 5.938], [1.758, 8.151, 0.162], [0.714, 5.722, 0.89], [7.799, 0.423, 8.263], [0.287, 1.289, 9.323], [7.746, 8.38, 6.17], [5.243, 5.236, 1.392], [5.639, 0.523, 6.646], [3.881, 4.62, 9.015], [2.855, 0.951, 8.679], [0.276, 8.906, 7.873], [4.35, 4.615, 4.008], [4.752, 7.805, 4.528], [7.791, 5.797, 5.643], [3.046, 1.546, 1.522], [1.525, 5.8, 8.035], [4.313, 5.175, 6.522], [1.91, 3.218, 8.491], [7.691, 0.831, 4.511], [6.852, 2.564, 2.605], [9.37, 3.349, 4.966]], "Sc": [[3.631, 2.675, 9.68], [9.133, 9.208, 9.541], [9.772, 4.949, 8.697], [3.312, 8.807, 8.94], [9.186, 0.127, 6.428], [9.04, 9.644, 3.166], [6.399, 8.959, 4.667]], "Si": [[8.587, 6.963, 6.389], [5.055, 5.566, 9.662], [1.024, 3.684, 4.701], [1.47, 7.168, 1.424], [0.14, 4.714, 2.11], [2.033, 2.693, 2.269], [1.418, 1.644, 8.198], [6.602, 2.065, 4.094], [4.426, 1.223, 5.731], [6.207, 0.708, 8.184], [4.868, 4.043, 5.423]]}}, "structure_relaxed_by_dft": {"cubic_cell_side_angstrom": 9.898, "positions_angstrom": {"Al": [[8.037, 4.103, 5.747], [2.678, 4.569, 7.45], [3.789, 8.097, 3.085], [1.132, 7.419, 7.363], [4.133, 0.582, 2.64], [7.113, 3.504, 8.646], [3.769, 5.182, 2.498], [1.91, 0.614, 4.646], [8.377, 7.177, 2.041], [9.276, 2.094, 0.68], [5.878, 8.397, 0.581]], "Mg": [[6.994, 4.192, 1.637], [4.008, 6.99, 6.069]], "N": [[5.087, 1.126, 4.17], [2.835, 6.75, 2.354], [0.491, 3.098, 1.652], [4.996, 9.015, 2.006], [6.437, 3.354, 5.245], [1.875, 2.347, 3.931]], "O": [[7.742, 8.175, 3.322], [5.437, 9.564, 9.169], [0.961, 4.88, 3.51], [2.772, 9.553, 3.379], [8.176, 3.358, 0.145], [7.595, 7.891, 0.596], [2.997, 3.86, 1.641], [0.319, 9.801, 4.68], [0.119, 7.897, 2.021], [8.519, 5.378, 2.171], [2.867, 7.852, 7.332], [6.427, 5.031, 9.085], [8.379, 3.821, 7.488], [0.799, 1.45, 6.739], [8.775, 0.546, 1.311], [5.837, 2.24, 8.723], [4.835, 7.167, 9.569], [8.803, 6.603, 7.955], [4.087, 2.732, 6.192], [0.23, 7.22, 5.87], [3.089, 0.336, 5.901], [1.799, 4.26, 5.953], [1.812, 8.098, 0.12], [0.748, 5.708, 0.89], [7.802, 0.434, 8.222], [0.302, 1.288, 9.305], [7.748, 8.403, 6.115], [5.246, 5.228, 1.416], [5.599, 0.509, 6.689], [3.85, 4.639, 9.059], [2.854, 0.909, 8.703], [0.264, 8.914, 7.889], [4.31, 4.578, 4.025], [4.759, 7.796, 4.56], [7.822, 5.817, 5.57], [3.05, 1.525, 1.529], [1.447, 5.774, 8.027], [4.304, 5.153, 6.544], [1.953, 3.172, 8.482], [7.661, 0.846, 4.437], [6.766, 2.58, 2.567], [9.354, 3.342, 4.922]], "Sc": [[3.588, 2.693, 9.702], [9.107, 9.246, 9.543], [9.647, 5.029, 8.689], [3.358, 8.783, 8.974], [9.21, 0.111, 6.417], [9.009, 9.732, 3.156], [6.394, 8.958, 4.575]], "Si": [[8.587, 6.992, 6.329], [5.046, 5.563, 9.695], [1.021, 3.672, 4.702], [1.506, 7.155, 1.406], [0.171, 4.704, 2.112], [2.05, 2.67, 2.289], [1.443, 1.61, 8.181], [6.552, 2.08, 4.063], [4.403, 1.195, 5.745], [6.203, 0.705, 8.2], [4.837, 4.016, 5.437]]}}, "run_times": ["a learned potential's quench at 7 K/ps in LAMMPS, 4 melts to a run, 4 runs (397 to 402 atoms): 4,326 to 4,376 s each on 4 vCPUs (AMD EPYC).", "a learned potential's quench of 6 small cells in LAMMPS (79 atoms): 222 s on 4 vCPUs (AMD EPYC).", "r²SCAN relaxation, 6 runs (79 to 81 atoms): 34 to 106 s each on 16 vCPUs (AMD EPYC, Intel Xeon).", "r²SCAN single point, 6 runs (79 to 81 atoms): 6 to 19 s each on 16 vCPUs (AMD EPYC, Intel Xeon).", "HSE06 single point, 6 runs (79 to 81 atoms): 14 to 18 s each on 16 vCPUs (AMD EPYC, Intel Xeon)."]}